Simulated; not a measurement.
{"series": "Reactions of HfCp2Cl2, by its Hf–Cp, at models of a dielectric's sites", "what_changes": "the site", "about": "These values are gathered from the members' own records, and the series may have further members that aren't given here. A pair of members is compared in the methods that have both. The methods disagree on it if two put it in opposite orders, each by more than any stated margin, and it's otherwise too close to tell if one is within that margin. Signs are counted likewise. A percentage is null where the mean size is within the margin. Agreement between methods doesn't show that they're right.", "quantities": [{"quantity": "the reaction's enthalpy at 298 K, in kJ/mol", "methods_and_checks": ["Single points in def2-TZVPD in PySCF, on ωB97X-D3(BJ) structures (or in a few cases ωB97X-V's) that the learned potential OrbMol-v2 proposed, with harmonic thermal terms. Each is one reaction of free molecules in the gas, which was listed by rule, and the pair may react faster in another way. Against measurements on small molecules, ωB97M-V missed three of our five marks. Its reaction enthalpies are off by 7 kJ/mol on average (8%) in 27 cases with no transition metal, which passed, and by 20 (24%) in 14 with one, which missed. Its 16 rates of abstraction are off threefold on average, which passed. Its 12 other rates are off twentyfold, and their changes between like cases by 106%, which missed. The worst are its only two of transition metals: Ti(NMe2)4 with NH3 is ten million times too slow, for no known reason, and Fe(CO)4 with H2, which changes spin, 20,000 times too fast. Its 20 activation energies are off by 7 kJ/mol (42%), which missed. In that order CCSD(T), which lacks that Ti case, is off by 6%, 16%, elevenfold, eightfold and 21%. Four more cases have no calculated rate. Nearly all the rates are of silanes and germanes, and none is of Mo, W, Ru, Rh or Ir, nor of an exchange between centres, a silylation, an addition to an oxo or a transfer of O. The second reactant is a small molecule that stands for one site of a surface, and its other groups only cap the bonds that would go on into the solid. It's free in the gas, so it lacks the solid's stiffness, crowding and neighbouring sites, and a cap that bends round and binds can set a value or a trend. Each molecule is taken as a monomer, though some dimerise, as many of Al's do. No site's model was checked against a measurement on a surface. So a small difference between two sites may be chance."], "members": [{"member": "a carbosilane ring of two Si (a low-k SiOCH, as cyclo[CH2SiH2CH2SiH2]), at its Si–C: HfCp2Cl2 + cyclo[CH2SiH2CH2SiH2] → Hf(CH2SiH2CH2SiH2(cyclo[CHCHCHCHCH]))CpCl2 (Cp is cyclopentadienyl, C5H5)", "ωB97M-V": 44.7, "PW6B95-D3(BJ)": 59.3, "PBE0-D3(BJ)": 39.8, "r²SCAN-D4": 38.6}, {"member": "a geminal silanol (silica, as Si(OH)2(OSiH3)2), at its H–OSi(OH)(OSiH3)2: HfCp2Cl2 + Si(OH)2(OSiH3)2 → Hf(OSi(OH)(OSiH3)2)CpCl2 + CpH (Cp is cyclopentadienyl, C5H5)", "ωB97M-V": -22.6, "PW6B95-D3(BJ)": -16.7, "PBE0-D3(BJ)": -20.7, "r²SCAN-D4": -29.5}, {"member": "a hydride (silica, as SiH(OSiH3)3), at its H–Si(OSiH3)3: HfCp2Cl2 + SiH(OSiH3)3 → Hf(Si(OSiH3)3)CpCl2 + CpH (Cp is cyclopentadienyl, C5H5)", "note": "Its own record has doubts. ", "ωB97M-V": 180.6, "PW6B95-D3(BJ)": 181.3, "PBE0-D3(BJ)": 166.5, "r²SCAN-D4": 174.7}, {"member": "a hydride (silica, as SiH(OSiH3)3), at its Si–H: HfCp2Cl2 + SiH(OSiH3)3 → HfHCpCl2 + Si(OSiH3)3(cyclo[CHCHCHCHCH]) (Cp is cyclopentadienyl, C5H5)", "ωB97M-V": 138.6, "PW6B95-D3(BJ)": 152.3, "PBE0-D3(BJ)": 135.2, "r²SCAN-D4": 131.6}, {"member": "a hydride on nitride (silicon nitride, as SiH(NH2)3), at its Si–H: HfCp2Cl2 + SiH(NH2)3 → HfHCpCl2 + Si(NH2)3(cyclo[CHCHCHCHCH]) (Cp is cyclopentadienyl, C5H5)", "ωB97M-V": 149.1, "PW6B95-D3(BJ)": 163.1, "PBE0-D3(BJ)": 145.4, "r²SCAN-D4": 141.6}, {"member": "a lone silanol, in its smallest model (silica, as SiH3OH), at its H–OSiH3: HfCp2Cl2 + SiH3OH → Hf(OSiH3)CpCl2 + CpH (Cp is cyclopentadienyl, C5H5)", "note": "Its own record has doubts.", "ωB97M-V": -13.5, "PW6B95-D3(BJ)": -4.7, "PBE0-D3(BJ)": -12.1, "r²SCAN-D4": -24.2}, {"member": "a pair of neighbouring silanols (silica, as HOSiH2OSiH2OH), at its H–OSiH2OSiH2OH: HfCp2Cl2 + HOSiH2OSiH2OH → Hf(OSiH2OSiH2OH)CpCl2 + CpH (Cp is cyclopentadienyl, C5H5)", "note": "In the product the new group has bent back and binds the metal again (Hf–O 2.38 Å, order 0.31), which lowers its enthalpy and entropy. A surface may not allow that, unless it's by a neighbouring group of the site itself.", "ωB97M-V": -36.5, "PW6B95-D3(BJ)": -28.2, "PBE0-D3(BJ)": -29.3, "r²SCAN-D4": -42.1}, {"member": "a phenolic hydroxyl (an oxidised carbon mask, or a resist, as C6H5OH), at its H–OC6H5: HfCp2Cl2 + C6H5OH → Hf(OC6H5)CpCl2 + CpH (Cp is cyclopentadienyl, C5H5)", "note": "Its own record has doubts.", "ωB97M-V": -3.1, "PW6B95-D3(BJ)": 6.1, "PBE0-D3(BJ)": -2.3, "r²SCAN-D4": -13.7}, {"member": "a silanol beside a fluoride (silica, as SiF(OH)(OSiH3)2), at its H–OSiF(OSiH3)2: HfCp2Cl2 + SiF(OH)(OSiH3)2 → Hf(OSiF(OSiH3)2)CpCl2 + CpH (Cp is cyclopentadienyl, C5H5)", "ωB97M-V": -21.3, "PW6B95-D3(BJ)": -15.1, "PBE0-D3(BJ)": -19.5, "r²SCAN-D4": -29.0}, {"member": "a silanol beside a methyl (a low-k SiOCH, as Si(OH)(CH3)(OSiH3)2), at its H–OSi(CH3)(OSiH3)2: HfCp2Cl2 + Si(OH)(CH3)(OSiH3)2 → Hf(OSi(CH3)(OSiH3)2)CpCl2 + CpH (Cp is cyclopentadienyl, C5H5)", "ωB97M-V": -25.4, "PW6B95-D3(BJ)": -19.2, "PBE0-D3(BJ)": -23.9, "r²SCAN-D4": -32.3}, {"member": "a silanol on nitride (silicon nitride, as Si(OH)(NH2)3), at its H–OSi(NH2)3: HfCp2Cl2 + Si(OH)(NH2)3 → Hf(OSi(NH2)3)CpCl2 + CpH (Cp is cyclopentadienyl, C5H5)", "note": "In the product the new group has bent back and binds the metal again (Hf–N 2.40 Å, order 0.39), which lowers its enthalpy and entropy. A surface may not allow that, unless it's by a neighbouring group of the site itself.", "ωB97M-V": -32.3, "PW6B95-D3(BJ)": -26.0, "PBE0-D3(BJ)": -30.2, "r²SCAN-D4": -38.5}, {"member": "a silanone, which is an Si=O (silica, as Si(O)(OSiH3)2), at its Si–O: HfCp2Cl2 + Si(O)(OSiH3)2 → Hf(OSi(OSiH3)2(cyclo[CHCHCHCHCH]))CpCl2 (Cp is cyclopentadienyl, C5H5)", "ωB97M-V": -243.2, "PW6B95-D3(BJ)": -232.7, "PBE0-D3(BJ)": -248.8, "r²SCAN-D4": -245.8}, {"member": "a silazane ring of two Si (silicon nitride, as cyclo[NHSiH2NHSiH2]), at its H–cyclo[NSiH2NHSiH2]: HfCp2Cl2 + cyclo[NHSiH2NHSiH2] → Hf(cyclo[NSiH2NHSiH2])CpCl2 + CpH (Cp is cyclopentadienyl, C5H5)", "note": "Its own record has doubts.", "ωB97M-V": 43.9, "PW6B95-D3(BJ)": 51.1, "PBE0-D3(BJ)": 40.9, "r²SCAN-D4": 34.7}, {"member": "a silazane ring of two Si (silicon nitride, as cyclo[NHSiH2NHSiH2]), at its Si–N: HfCp2Cl2 + cyclo[NHSiH2NHSiH2] → Hf(NHSiH2NHSiH2(cyclo[CHCHCHCHCH]))CpCl2 (Cp is cyclopentadienyl, C5H5)", "note": "In the product the new group has bent back and binds the metal again (Hf–N 2.46 Å, order 0.34), which lowers its enthalpy and entropy. A surface may not allow that, unless it's by a neighbouring group of the site itself. Its own record has other doubts.", "ωB97M-V": -21.9, "PW6B95-D3(BJ)": -10.2, "PBE0-D3(BJ)": -28.8, "r²SCAN-D4": -28.2}, {"member": "a siloxane ring of three Si (silica, as cyclo[OSiH2OSiH2OSiH2]), at its Si–O: HfCp2Cl2 + cyclo[OSiH2OSiH2OSiH2] → Hf(OSiH2OSiH2OSiH2(cyclo[CHCHCHCHCH]))CpCl2 (Cp is cyclopentadienyl, C5H5)", "ωB97M-V": 38.0, "PW6B95-D3(BJ)": 46.9, "PBE0-D3(BJ)": 29.2, "r²SCAN-D4": 27.8}, {"member": "a siloxane ring of two Si (silica, as cyclo[OSiH2OSiH2]), at its Si–O: HfCp2Cl2 + cyclo[OSiH2OSiH2] → Hf(OSiH2OSiH2(cyclo[CHCHCHCHCH]))CpCl2 (Cp is cyclopentadienyl, C5H5)", "ωB97M-V": -69.4, "PW6B95-D3(BJ)": -57.6, "PBE0-D3(BJ)": -75.6, "r²SCAN-D4": -80.5}, {"member": "an amino group (silicon nitride, as Si(NH2)4), at its H–NHSi(NH2)3: HfCp2Cl2 + Si(NH2)4 → Hf(NHSi(NH2)3)CpCl2 + CpH (Cp is cyclopentadienyl, C5H5)", "note": "In the product the new group has bent back and binds the metal again (Hf–N 2.37 Å, order 0.41), which lowers its enthalpy and entropy. A surface may not allow that, unless it's by a neighbouring group of the site itself.", "ωB97M-V": 9.5, "PW6B95-D3(BJ)": 14.5, "PBE0-D3(BJ)": 8.5, "r²SCAN-D4": 5.1}, {"member": "an amino group (silicon nitride, as Si(NH2)4), at its Si–NH2: HfCp2Cl2 + Si(NH2)4 → Hf(NH2)CpCl2 + Si(NH2)3(cyclo[CHCHCHCHCH]) (Cp is cyclopentadienyl, C5H5)", "ωB97M-V": 120.6, "PW6B95-D3(BJ)": 130.4, "PBE0-D3(BJ)": 113.5, "r²SCAN-D4": 107.1}, {"member": "an imide bridge (silicon nitride, as SiH3NHSiH3), at its H–N(SiH3)2: HfCp2Cl2 + SiH3NHSiH3 → Hf(N(SiH3)2)CpCl2 + CpH (Cp is cyclopentadienyl, C5H5)", "ωB97M-V": 53.8, "PW6B95-D3(BJ)": 57.6, "PBE0-D3(BJ)": 51.2, "r²SCAN-D4": 45.8}, {"member": "boron's hydroxyl (silica, as B(OH)(OSiH3)2), at its H–OB(OSiH3)2: HfCp2Cl2 + B(OH)(OSiH3)2 → Hf(OB(OSiH3)2)CpCl2 + CpH (Cp is cyclopentadienyl, C5H5)", "note": "Its own record has doubts.", "ωB97M-V": -1.7, "PW6B95-D3(BJ)": 7.7, "PBE0-D3(BJ)": 0.2, "r²SCAN-D4": -10.9}], "agreement": {"margin": 4.0, "all methods": {"on_each_member's_sign": {"agree": 18, "disagree": 2}, "on_each_pair's_order": {"agree": 177, "disagree": 3, "too_close_to_tell": 10}}, "PW6B95-D3(BJ) against ωB97M-V": {"on_each_member's_sign": {"agree": 18, "disagree": 0, "too_close_to_tell": 2}, "on_each_pair's_order": {"agree": 181, "disagree": 0, "too_close_to_tell": 9}, "mean_difference": 8.6, "mean_absolute_difference_as_percent_of_the_mean_size": 13.5, "mean_absolute_difference_in_changes_between_members_as_percent_of_their_mean_size": 4.2}, "PBE0-D3(BJ) against ωB97M-V": {"on_each_member's_sign": {"agree": 18, "disagree": 0, "too_close_to_tell": 2}, "on_each_pair's_order": {"agree": 180, "disagree": 0, "too_close_to_tell": 10}, "mean_difference": -2.43, "mean_absolute_difference_as_percent_of_the_mean_size": 6.8, "mean_absolute_difference_in_changes_between_members_as_percent_of_their_mean_size": 5.7}, "r²SCAN-D4 against ωB97M-V": {"on_each_member's_sign": {"agree": 18, "disagree": 0, "too_close_to_tell": 2}, "on_each_pair's_order": {"agree": 180, "disagree": 0, "too_close_to_tell": 10}, "mean_difference": -7.78, "mean_absolute_difference_as_percent_of_the_mean_size": 12.3, "mean_absolute_difference_in_changes_between_members_as_percent_of_their_mean_size": 3.0}}}, {"quantity": "the enthalpy of the fastest path's highest saddle over the free reactants at 298 K, in kJ/mol", "methods_and_checks": ["Single points in def2-TZVPD in PySCF, on ωB97X-D3(BJ) structures (or in a few cases ωB97X-V's) that the learned potential OrbMol-v2 proposed, with harmonic thermal terms. Each is one reaction of free molecules in the gas, which was listed by rule, and the pair may react faster in another way. Against measurements on small molecules, ωB97M-V missed three of our five marks. Its reaction enthalpies are off by 7 kJ/mol on average (8%) in 27 cases with no transition metal, which passed, and by 20 (24%) in 14 with one, which missed. Its 16 rates of abstraction are off threefold on average, which passed. Its 12 other rates are off twentyfold, and their changes between like cases by 106%, which missed. The worst are its only two of transition metals: Ti(NMe2)4 with NH3 is ten million times too slow, for no known reason, and Fe(CO)4 with H2, which changes spin, 20,000 times too fast. Its 20 activation energies are off by 7 kJ/mol (42%), which missed. In that order CCSD(T), which lacks that Ti case, is off by 6%, 16%, elevenfold, eightfold and 21%. Four more cases have no calculated rate. Nearly all the rates are of silanes and germanes, and none is of Mo, W, Ru, Rh or Ir, nor of an exchange between centres, a silylation, an addition to an oxo or a transfer of O. The second reactant is a small molecule that stands for one site of a surface, and its other groups only cap the bonds that would go on into the solid. It's free in the gas, so it lacks the solid's stiffness, crowding and neighbouring sites, and a cap that bends round and binds can set a value or a trend. Each molecule is taken as a monomer, though some dimerise, as many of Al's do. No site's model was checked against a measurement on a surface. So a small difference between two sites may be chance."]}]}